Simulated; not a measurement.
{"formula": "Zr5PdBi3", "space_group": "P6_3/mcm", "property": "Bader charges", "method": {"name": "r²SCAN, with Bader's analysis of the density", "program": "our DFT code", "known_error": "In our tests on over 100 crystals, our DFT code's and VASP's mean charges of an element differed by 0.01 e in the median, and by about 0.3 e at most, in perchlorates, where our DFT code's match a calculation with all the electrons."}, "notes": ["Sites are numbered by element in the order of the structure's list, and are given only where an element's atoms differ by 0.05 e or more.", "A Bader charge is not an oxidation state: in a salt it's usually smaller, and in an alloy it also counts how the atoms share the space.", "Our own script averages the atoms' charges, and gives any maximum of the density on a bond between two like atoms of a non-metal or metalloid to those atoms.", "Electrons between the atoms, as in an electride, count as an atom's unless the density has a maximum there.", "The values leave out spin–orbit coupling."], "values": {"mean_charges_e": {"Zr": 1.14, "Pd": -1.42, "Bi": -1.43}, "charges_of_unlike_sites_e": {"Zr1": 0.85, "Zr2": 1.34}, "mean_basin_volumes_Å3": {"Zr": 17.1, "Pd": 22.5, "Bi": 30.9}}, "structure": {"cell": {"a": 8.853, "c": 5.917}, "sites": [["Zr", "4d", "1/3", "2/3", 0], ["Zr", "6g", 0.2664, 0, 0.25], ["Pd", "2b", 0, 0, 0], ["Bi", "6g", 0.6159, 0, 0.25]], "relaxed_in": "r²SCAN", "starting_structure": "a guess, made by putting other elements into another crystal's structure, and relaxing or resizing it with learned potentials"}, "ground_state": {"method": "r²SCAN", "program": "our DFT code", "energy_above_hull_meV_per_atom": 0, "magnetic_order": "none"}, "run_times": {"this_property": ["Our DFT code, r²SCAN single point with Bader charges (18 atoms, 324 k-points): 23 s on 16 vCPUs (Intel Xeon)."]}}